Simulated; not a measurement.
{"reaction": "SiH2Cl2 + SiCl3 → SiH2Cl + SiCl4", "what": "Abstraction in the gas: SiCl3 takes Cl from Si.", "about": "One reaction of two uncharged molecules in the gas. The first is a precursor for atomic layer or chemical vapour deposition, a fragment of one or the product of its earlier exchanges, and the other a co-reactant, etchant, by-product or radical that it may meet. Such reactions run where doses overlap, and are only analogues of those on a surface. The reaction was listed by rule, so the same pair may react faster in another way, and its molecules may never have been made. Each is taken as a monomer, though some, such as BH3 and many of Al's, dimerise. Formulas show which atoms are joined, and no multiple bonds.", "method": {"program": "PySCF 2.15.1, in Gaussian basis sets with density fitting. Elements beyond Kr have scalar-relativistic core potentials, and lighter ones no relativity.", "search": "The learned potential OrbMol-v2 searched each molecule's shapes, conformers and spins. It sought the path from random guesses with the bonds half made, and by drawing the free molecules together, and followed each saddle down on both sides. Isomers of one complex are taken to interconvert freely.", "structures": "The lowest few forms of each molecule and the lowest path's saddles were relaxed in ωB97X-D3(BJ), in def2-TZVP with def2-SVP on C and H. So were that path's intermediates, and the reactants' complex and the deepest one where the potential binds them by over 34 kJ/mol, in one whole spin. That functional also gave the harmonic vibrations (by finite differences), the dipoles, the Mayer bond orders and the Hirshfeld charges, whose free atoms are spherical, spin-restricted Hartree–Fock ones.", "energies": "Single points on those structures in def2-TZVPD, with no counterpoise correction. ωB97M-V is the main method, and each molecule has the spin that is lowest in it. Open shells are unrestricted, and so is a singlet saddle, pair's complex or molecule with a partly filled d shell, where ωB97X-D3(BJ) finds that lower. Those states were tested for stability only in that functional, from which the others start. The d⁰ molecules of Cr, Ru and Os were tested too, unless a doubt says otherwise, but are taken as open shells only where all four functionals prefer that by 8 kJ/mol or more, since exact exchange favours it. Other singlet molecules are restricted and untested. r²SCAN has no exact exchange, and usually puts barriers too low. Spin–orbit coupling is left out, but for the levels of free O, OH and halogen atoms, which are from separate first-order PBE0 runs in our DFT code.", "CCSD(T)": "On restricted Hartree–Fock orbitals with a frozen core, in def2-TZVPP, plus MP2's change on going to def2-QZVPP. It isn't extrapolated to a complete basis. Transition metals' outer s and p shells, and the d shells of Ga to Br and In to I, are correlated in these valence bases with no counterpoise correction, which overbinds their saddles and complexes (by up to 26 kJ/mol, or 39%, in a few tests in MP2).", "thermal_terms": "Ideal gases at 1 bar, of rigid rotors with unscaled harmonic vibrations, each in one conformer. The entropy of modes under about 100 cm⁻¹ is damped by Grimme's formula. All the methods share these terms.", "rates": "Transition-state theory from the free reactants over each saddle, with Eckart's tunnelling. That is in series with their meeting, as hard spheres 5 Å across, and with the products' parting, by detailed balance with such a meeting (or for a single product, with its falling apart at kT/h). They're forward rates, in the limit of high pressure, with any complex in a steady state. An error of 10 kJ/mol changes one eightfold at 300 °C. The shared entropies' error can be tenfold too, and isn't in the spread."}, "known_errors": ["Against measurements on small molecules, ωB97M-V missed three of our five marks. Its reaction enthalpies are off by 7 kJ/mol on average (8%) in 27 cases with no transition metal, which passed, and by 20 (24%) in 14 with one, which missed. Its 16 rates of abstraction are off threefold on average, which passed. Its 12 other rates are off twentyfold, and their changes between like cases by 106%, which missed. The worst are its only two of transition metals: Ti(NMe2)4 with NH3 is ten million times too slow, for no known reason, and Fe(CO)4 with H2, which changes spin, 20,000 times too fast. Its 20 activation energies are off by 7 kJ/mol (42%), which missed. In that order CCSD(T), which lacks that Ti case, is off by 6%, 16%, elevenfold, eightfold and 21%. Four more cases have no calculated rate. Nearly all the rates are of silanes and germanes, and none is of Mo, W, Ru, Rh or Ir, nor of an exchange between centres, a silylation, an addition to an oxo or a transfer of O.", "In 47 random cases with a rate, most of them small, a separate search from other random starts gave one over ten times higher in 1 (2%), by 300,000 times, and over ten times lower in 2.", "DFT refines only the potential's lowest saddle for a stage, unless that fails. "], "molecules": {"SiH2Cl2": {"spin": "singlet", "reacting_bonds": ["Si–Cl 2.04 Å, order 1.18"], "charges_e": ["Si +0.35"], "dipole_D": 1.23, "symmetry_number": 2}, "SiCl3": {"spin": "doublet", "dipole_D": 0.59, "symmetry_number": 3}, "SiH2Cl": {"spin": "doublet", "dipole_D": 1.19, "symmetry_number": 1}, "SiCl4": {"spin": "singlet", "reacting_bonds": ["Si–Cl 2.02 Å, order 1.25"], "charges_e": ["Si +0.34"], "dipole_D": 0.01, "symmetry_number": 12}}, "reaction_enthalpy_at_298_K_kJ_mol": {"ωB97M-V": 4.3, "PW6B95-D3(BJ)": 9.0, "PBE0-D3(BJ)": 6.8, "r²SCAN-D4": 7.7, "CCSD(T)": 3.8, "range": "5.2 kJ/mol, of values near zero", "signs": "agree"}, "of_which_zero_point_kJ_mol": -4.4, "reaction_entropy_at_298_K_J_mol_K": -13.1, "ωB97M-V_reaction_free_energy_at_1_bar_kJ_mol": {"100 °C": 9.2, "200 °C": 10.5, "300 °C": 11.7, "400 °C": 12.8}, "paths": [{"whole_spin": "doublet", "tries": 216, "path": "The lowest found. A lower one may exist.", "stages": [{"saddle_between": "the reactants' complex and the products' complex, by descents in DFT", "imaginary_mode_cm-1": "442i", "enthalpy_over_the_free_reactants_at_298_K_kJ_mol": {"ωB97M-V": 74.5, "PW6B95-D3(BJ)": 65.0, "PBE0-D3(BJ)": 58.6, "r²SCAN-D4": 55.7, "CCSD(T)": 80.4, "range": "24.7 kJ/mol, 37% of their mean size", "signs": "agree"}, "of_which_zero_point_kJ_mol": -3.4, "entropy_at_298_K_J_mol_K": -140.0, "parting": ["Si–Cl 2.37 Å, order 0.62"], "forming": ["Si–Cl 2.30 Å, order 0.77"], "other_bonds_between_the_two": ["Si–Si 4.67 Å, order 0.14"], "charge_on_the_first_reactants_atoms_e": -0.01, "spin_on_them": 0.58, "structure_Å": "Cl 0.00 0.00 0.00; Si -0.62 0.59 -1.86; H -2.03 0.17 -2.06; H 0.29 0.03 -2.88; Cl -0.53 2.95 -2.01; Cl 1.47 5.86 -2.24; Si -0.46 5.23 -2.22; Cl -1.43 6.10 -0.66; Cl -1.36 5.78 -3.96"}]}], "rates": {"°C": [100, 200, 300, 400], "log10_rate_constant_cm3_per_molecule_and_s": {"ωB97M-V": [-24.3, -22.1, -20.6, -19.5], "PW6B95-D3(BJ)": [-22.9, -21.0, -19.7, -18.8], "PBE0-D3(BJ)": [-22.0, -20.3, -19.1, -18.3], "r²SCAN-D4": [-21.6, -20.0, -18.9, -18.1], "CCSD(T)": [-25.1, -22.7, -21.1, -20.0], "range": [3.5, 2.7, 2.2, 1.9]}, "ωB97M-V_log10_chance_per_collision": [-14.7, -12.6, -11.1, -10.1], "ωB97M-V_limited_at_300_°C_by": "a saddle", "ωB97M-V_tunnelling_factor_at_the_highest_saddle": [1.1, 1.1, 1.1, 1.0]}, "run_times": ["search over shapes, conformers and spins, with the learned potential OrbMol-v2, 4 runs (4 to 5 atoms): 10 to 13 s each on 4 vCPUs (AMD EPYC, Intel Xeon).", "ωB97X-D3(BJ) relaxations and vibrations, and single points in four functionals, in PySCF, 3 runs (4 to 5 atoms): 55 to 217 s each on 4 vCPUs (AMD EPYC).", "ωB97X-D3(BJ) relaxations and vibrations, and single points in four functionals, in PySCF (5 atoms): 105 s on 8 vCPUs (AMD EPYC).", "search for a reaction's path, with the learned potential OrbMol-v2, 2 runs (9 atoms): 99 to 305 s each on 16 vCPUs (AMD EPYC, Intel Xeon).", "ωB97X-D3(BJ) saddle search and vibrations, and single points in four functionals, in PySCF (9 atoms): 3,798 s on 8 vCPUs (AMD EPYC).", "CCSD(T) in a triple-zeta basis, and MP2 in that and a quadruple-zeta one, in PySCF (9 atoms): 4,374 s on 16 vCPUs (AMD EPYC).", "CCSD(T) in a triple-zeta basis, and MP2 in that and a quadruple-zeta one, in PySCF, 2 runs (4 to 5 atoms): 62 to 63 s each on 4 vCPUs (AMD EPYC).", "CCSD(T) in a triple-zeta basis, and MP2 in that and a quadruple-zeta one, in PySCF, 2 runs (4 to 5 atoms): 164 to 302 s each on 8 vCPUs (AMD EPYC)."]}